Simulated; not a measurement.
{"formula": "Cu2CrSe4", "space_group": "I-42m", "property": "Raman spectrum", "method": {"name": "harmonic modes at Γ, from force constants by displacements in r²SCAN+rVV10, and Born charges and Raman tensors by perturbation theory in r²SCAN, with Placzek's formula for a powder's areas at 532 nm and 300 K, off resonance", "program": "The DFT code, with our own scripts for the modes, their symmetries and their areas", "known_error": "In our tests on 40 insulators, half of 110 measured Raman lines were met within 1.4%, and nine in ten within 7%."}, "notes": ["Strongest means of largest area. Widths aren't calculated, and a narrow line may stand taller.", "Only a few kinds of bond are examined in naming a mode's motion, so it may also stretch others.", "Polar modes are given at their transverse frequencies, with only the Raman area that is scattered within about 15 cm⁻¹ of those. Their longitudinal and oblique waves scatter at other frequencies, and are left out of the lines, the total and the shares.", "Copper's filled 3d levels lie too high in r²SCAN, which often makes the gap far too narrow, so the electrons' response may be several times too large.", "Stability away from Γ wasn't calculated.", "The remaining notes are on the crystal's structure and ground state.", "r²SCAN+rVV10 puts Cu's and Ag's filled d levels too high, so such a compound's gap is typically 0.6 to 1.1 eV too narrow, and can close."], "caution": "Some of these results are doubtful; see the notes after them.", "values": {"lines_allowed_by_symmetry": 11, "strongest_line_cm-1": null, "strongest_line_percent_of_area": null, "strongest_line_efficiency_1e-9_per_cm_per_sr": null, "total_efficiency_1e-9_per_cm_per_sr": null, "lines": [{"frequency_cm-1": 72, "symmetry": "E", "area_percent_of_strongest": null, "kinetic_energy_and_motion": "Se 69%, Cu 30%"}, {"frequency_cm-1": 113, "symmetry": "B2", "area_percent_of_strongest": null, "kinetic_energy_and_motion": "Se 83%"}, {"frequency_cm-1": 146, "symmetry": "A1", "area_percent_of_strongest": null, "kinetic_energy_and_motion": "Se 100%"}, {"frequency_cm-1": 156, "symmetry": "E", "area_percent_of_strongest": null, "kinetic_energy_and_motion": "Se 60%, Cu 37%"}, {"frequency_cm-1": 191, "symmetry": "E", "area_percent_of_strongest": null, "kinetic_energy_and_motion": "Cu 50%, Se 40%; stretches Cu–Se"}, {"frequency_cm-1": 198, "symmetry": "B1", "area_percent_of_strongest": null, "kinetic_energy_and_motion": "Se 100%; stretches Cu–Se"}, {"frequency_cm-1": 202, "symmetry": "B2", "area_percent_of_strongest": null, "kinetic_energy_and_motion": "Cu 69%, Se 23%; stretches Cu–Se"}, {"frequency_cm-1": 225, "symmetry": "E", "area_percent_of_strongest": null, "kinetic_energy_and_motion": "Cu 52%, Se 46%; stretches Cu–Se"}, {"frequency_cm-1": 249, "symmetry": "A1", "area_percent_of_strongest": null, "kinetic_energy_and_motion": "Se 100%"}, {"frequency_cm-1": 370, "symmetry": "B2", "area_percent_of_strongest": null, "kinetic_energy_and_motion": "Cr 66%, Se 31%; stretches Cr–Se"}, {"frequency_cm-1": 374, "symmetry": "E", "area_percent_of_strongest": null, "kinetic_energy_and_motion": "Cr 75%, Se 20%; stretches Cr–Se"}], "optical_modes_by_where_symmetry_allows_them": {"Raman": "2A1 + B1", "Raman and infrared": "3B2 + 5E", "neither Raman nor infrared": "2A2"}, "mean_electronic_permittivity": 11.04}, "structure": {"cell": {"a": 5.379, "c": 10.548}, "sites": [["Cu", "4c", 0, 0.5, 0], ["Cr", "2a", 0, 0, 0], ["Se", "8i", 0.2344, 0.2344, 0.132]], "relaxed_in": "r²SCAN+rVV10", "starting_structure": "a guess, made by putting other elements into another crystal's structure, and relaxing or resizing it with learned potentials"}, "ground_state": {"method": "r²SCAN+rVV10", "program": "dft", "energy_above_hull_meV_per_atom": 144, "magnetic_order": "none"}, "notes_on_the_results": {"notes": ["In r²SCAN+rVV10 the crystal has almost no gap, so any laser would be in resonance.", "In r²SCAN+rVV10 the least direct gap is only 0.48 eV, under our limit of 0.7 eV, below which a response of third order depends strongly on the gap, and may not be converged. So the lines' areas are unsettled, and nothing that rests on them counts as a value.", "By the unsettled areas, the line of largest area, at 249 cm⁻¹ and of symmetry A1, has an efficiency of 28740 × 10⁻⁹ per cm and steradian, and 51% of the area of all the transverse lines. Together, they have 55889 × 10⁻⁹ per cm and steradian.", "In the vibration at 249 cm⁻¹, with the largest move of an atom taken as 0.1 Å, the first-order changes of length include +0.10 Å for Cr–Se (2.26 Å long) and +0.04 Å for Cu–Se (2.36 Å long).", "With a least direct gap of only 0.48 eV in r²SCAN+rVV10, the Raman strengths are rough, and in our test a gap of 1.2 eV gave ZnO the wrong strongest line. They grow fast as a gap narrows, so any error in the gap shows in them, and a laser of 2.33 eV that is near the real gap, or above it, gives other strengths, by resonance."]}, "run_times": {"this_property": ["r²SCAN+rVV10 finite-difference Γ-point phonons with their ground state (7 atoms, 245 k-points): 87 s on 16 vCPUs (Intel Xeon).", "r²SCAN DFPT permittivity and Born charges with their ground state (7 atoms, 245 k-points, further k-points of its own for the field's response): 36 s on 16 vCPUs (AMD EPYC).", "r²SCAN DFPT Raman tensors and χ⁽²⁾ with their ground state (7 atoms, 5×5×5 k-mesh, 9×9×9 k-mesh for the density and further k-points of its own for the field's response): 1.9 min on 16 vCPUs (AMD EPYC).", "Together these used 64 vCPU-minutes."]}}